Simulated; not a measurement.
{"formula": "Ca6(Te2O6)(TeO3)2Br4", "space_group": "C2/m", "property": "orbital make-up of the electronic states", "method": {"name": "r²SCAN, with Löwdin's projections of the states", "program": "our DFT code", "known_error": "In our tests on 61 crystals, our DFT code and VASP agreed within 0.05 eV on a centre and 1 point on a share nine times in ten, but another choice of orbitals often changes a share by 10 to 60% of itself, and typically moves a centre by 0.1 eV, or by 0.3 for an early metal's d and 0.7 for a metal's p."}, "notes": ["Our DFT code projects the states on free atoms' orbitals, made orthogonal by Löwdin's method, and our own script averages over energy, so counts and shares are approximate.", "A shell's centre is the mean energy of the middle 80% of its filled states, over all its element's atoms, and its marks are the means around their 10% and 90% points. Its count includes its share of the bonds, so a formally empty shell has one too.", "What a shell has below the lowest energy that is counted, as in the 2s bands of N, O and F, is left out, so its count can be short.", "Energies are from the valence-band top, and states are counted down to −12 eV, or −17 for Te 5s. A shell may have gaps between its marks, so its centre is a mean and needn't be a level. Weight in a distant band can pull a mark far out, and the centre too.", "The shares of the highest filled and the lowest empty state are means over any states that are degenerate with them. Those within 0.3 eV can differ, since a flatter band nearby can outweigh that state.", "The rest of the states lies in shells that aren't named, such as most elements' outer s, or in no orbital, as between the atoms. Most metals' empty p shells aren't projected on, so their neighbours' counts and shares take in part of that weight.", "The empty d shell of Ca is projected on for the shares, and not for the counts.", "The d shell of Ca is wide enough to take in part of the neighbours' states, so its weight in the filled states can be too high.", "These states are calculated without spin–orbit coupling, which would split Br 4p and Te 5p.", "The remaining notes are on the crystal's structure and ground state.", "The gap in r²SCAN is typically 20 to 30% too narrow, by our tests."], "structure": {"cell": {"a": 16.416, "b": 5.54, "c": 10.835, "beta": 106.85}, "sites": [["Ca", "4i", 0.028, 0, 0.1816], ["Ca", "4i", 0.2551, 0, 0.2264], ["Ca", "4i", 0.3274, 0, 0.6096], ["Te", "4i", 0.1193, 0, 0.5659], ["Te", "4i", 0.3934, 0, 0.9466], ["Br", "4i", 0.1748, 0, 0.8965], ["Br", "4i", 0.4735, 0, 0.3024], ["O", "4g", 0, 0.2787, 0], ["O", "4i", 0.1023, 0, 0.3901], ["O", "8j", 0.1408, 0.2659, 0.1884], ["O", "8j", 0.2008, 0.2475, 0.596]], "relaxed_in": "r²SCAN", "starting_structure": "a guess, made by putting other elements into another crystal's structure, and relaxing or resizing it with learned potentials"}, "values": {"filled_shells": {"Te 5s": {"electrons_per_atom": 1.3, "centre_eV": -8.0, "lower_mark_eV": -10.2, "upper_mark_eV": -0.6}, "Te 5p": {"electrons_per_atom": 2.0, "centre_eV": -4.0, "lower_mark_eV": -5.3, "upper_mark_eV": -1.0}, "Br 4p": {"electrons_per_atom": 5.7, "centre_eV": -1.21, "lower_mark_eV": -2.5, "upper_mark_eV": -0.4}, "O 2p": {"electrons_per_atom": 5.1, "centre_eV": -2.29, "lower_mark_eV": -5.1, "upper_mark_eV": -0.6}}, "shares_within_0.3_eV_of_the_valence_band_top_percent": {"O 2p": 46, "Br 4p": 30, "Te 5p": 11, "Te 5s": 9, "Ca 3d": 2, "the rest": 3}, "shares_within_0.3_eV_of_the_conduction_band_bottom_percent": {"Te 5p": 51, "O 2p": 20, "Ca 3d": 8, "Br 4p": 2, "Te 5s": 1, "the rest": 18}, "shares_of_the_highest_filled_state_percent": {"O 2p": 52, "Br 4p": 17, "Te 5p": 15, "Te 5s": 13, "Ca 3d": 1, "the rest": 3}, "shares_of_the_lowest_empty_state_percent": {"Te 5p": 51, "O 2p": 19, "Ca 3d": 9, "Br 4p": 2, "Te 5s": 2, "the rest": 17}}, "ground_state": {"method": "r²SCAN", "program": "our DFT code", "energy_above_hull_meV_per_atom": 0, "magnetic_order": "none"}, "run_times": {"this_property": ["Our DFT code, r²SCAN single point with density of states, 2 runs (26 atoms, 75 k-points, 726-point k-mesh for the density of states): 2.2 to 2.4 min each on 16 vCPUs (Intel Xeon).", "Of these, the runs added for the analysis of the shells (methods run: r²SCAN) used 39 vCPU-minutes.", "Of these, the runs added for the analysis of the band edges (methods run: r²SCAN) used 35 vCPU-minutes.", "A calculation may also rest on runs that weren't added for it."]}}